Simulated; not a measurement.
{"subject": "a clean grain boundary", "material": "RhAl (CsCl type)", "boundary": "Σ75 (7-51)[11-2] symmetric tilt boundary", "method": "Plane-wave PAW DFT in our DFT code, at 0 K, without vibrations or spin–orbit coupling. The cell is a periodic bicrystal of 140 atoms, with two equivalent boundaries about 12 Å apart. r²SCAN relaxed its atoms (to 0.01 eV/Å, from a shaken start in place of the program's test for saddles) and its third vector, with the other two held at r²SCAN's bulk lattice. The boundary's energy is the bicrystal's excess over the perfect crystal, on the same k-points in the plane. The work of separation is the energy to part one boundary into two faces in the same repeat, so it has no plastic work and no larger reconstruction. The faces are as the cut leaves them, and may keep part of the boundary. r²SCAN relaxed the faces on a coarser mesh, and their energy is on the bicrystal's. The values in PBEsol and RPBE are single points on r²SCAN's structures, scaled evenly to each method's own bulk volume. The bicrystal's mesh has 40 k-points, a Gaussian smearing of 0.15 eV is extrapolated to none, and the smooth cutoff's middle is 450 eV in r²SCAN, 450 eV in PBEsol and 450 eV in RPBE. The search for lower electronic states was on for these energies.", "search": "Potentials only proposed the structures. 567 trials, many with annealing, varied the grains' slide and the boundary's number of atoms, in one coincidence cell alone, at the crystal's own composition. Most ran on the learned potential NEP89, and the learned potential PET-MAD ranked the best. The first two searches, which were independent, ended on the same energy. r²SCAN relaxed 3 candidates, and this is the lowest that ended soundly, or the simplest within 0.003 J/m² plus 0.7% of it. The cut is the weakest that the potential found among 113 flat and wavy ones.", "lab_check": "Our energies of conducting compounds' boundaries have no lab check, as we found no usable measurement.", "our_tests": "These are of samples from all our crystals. Of 62 boundaries searched again, about three times as long and from other seeds, 4 fell by 3 to 5% in energy and no other by over 1%. In 30, grains 1.7 times as thick changed the energy by 1.3% on average (at most 6.5%), and the excess volume by 0.03 Å (10% of its mean). Relaxing 13 again, with no symmetry and the program's own tolerances and test for saddles, left 12 within 0.5%, while one grain of the other transformed. On six, VASP's r²SCAN was within 3% of our DFT code's in the work of separation, and in the energy within 4%, or 0.003 J/m² for a twin of 0.02.", "doubts": ["Its work of separation is an upper bound, as a larger repeat or a further search may find a weaker cut."], "geometry": {"relation": "The upper grain is the lower one turned by 180° about the boundary's normal.", "disorientation_deg": 23.1, "lower_grain's_directions": {"x": "[11-2]", "y": "[354]"}, "r²SCAN_lattice_constants_A": [2.979, 2.979, 2.979], "in_series": ["symmetric tilt about [11-2], at 23.1° (the tilt angle, which is 0° on (1-10))"]}, "boundary_energy_J_m2": {"r²SCAN": 1.647, "PBEsol": 1.609, "RPBE": 1.396}, "work_of_separation_J_m2": {"r²SCAN": 2.78, "PBEsol": 2.98, "RPBE": 2.24}, "agreement": "The methods agree on the sign of the boundary's energy, and span 15% of r²SCAN's value. The methods agree on the sign of the work of separation, and span 27% of r²SCAN's value.", "r²SCAN_form": {"about": "A bond joins unlike atoms within 3.22 Å, so any between like atoms go uncounted. An atom is disturbed if its nearest shells, of twelve or more atoms, lie, as a root mean square, over a tenth of the shortest bond from their places in either grain. A hole's radius is the distance from its middle to the nearest nucleus. Counts are for one boundary.", "excess_volume_A3_per_A2": 0.42, "repeat_in_coincidence_cells": 1, "repeat's_area_A2": 76.8, "the_boundary's_plane_is": "no mirror or glide plane", "disturbed_atoms_per_nm2": 33.8, "net_bonds_missing_per_nm2": 13.0, "bonds_cut_in_separation_per_nm2": 23.4, "shortest_distances_A": {"bicrystal": {"Al–Al": 2.51, "Al–Rh": 2.35, "Rh–Rh": 2.72}, "bulk": {"Al–Al": 2.98, "Al–Rh": 2.58, "Rh–Rh": 2.98}}, "roomiest_hole's_radius_A": {"bicrystal": 2.24, "bulk": 1.67}}, "r²SCAN_sites": {"about": "The 12 most disturbed of the boundary's unlike sites, and then the bulk's.", "columns": ["element", "height_over_the_boundary_A", "in_each_repeat", "bonds", "shortest_bond_A", "mean_bond_A", "voronoi_volume_A3"], "rows": [["Al", 0.73, 1, 5, 2.43, 2.56, 14.6], ["Rh", -0.47, 1, 6, 2.35, 2.44, 12.7], ["Al", -1.77, 1, 6, 2.47, 2.55, 14.0], ["Rh", 0.84, 1, 6, 2.44, 2.57, 14.6], ["Al", -0.57, 1, 8, 2.6, 2.83, 17.1], ["Al", 0.78, 1, 7, 2.45, 2.71, 15.5], ["Rh", -1.24, 1, 7, 2.52, 2.64, 15.8], ["Al", -0.49, 1, 7, 2.43, 2.5, 12.7], ["Rh", -1.88, 1, 6, 2.44, 2.57, 14.3], ["Rh", -0.77, 1, 9, 2.61, 2.76, 15.5], ["Rh", -0.5, 1, 7, 2.48, 2.56, 13.7], ["Al", -0.46, 1, 8, 2.61, 2.73, 15.7], ["Rh", "bulk", null, 8, 2.58, 2.58, 13.2], ["Al", "bulk", null, 8, 2.58, 2.58, 13.2]]}, "r²SCAN_other_forms": [{"repeat_in_coincidence_cells": 1, "boundary_energy_J_m2": 1.648, "excess_volume_A3_per_A2": 0.44}, {"repeat_in_coincidence_cells": 1, "boundary_energy_J_m2": 1.713, "excess_volume_A3_per_A2": 0.42}], "r²SCAN_structure": {"about": "The relaxed bicrystal, in Cartesian Å. One boundary lies at z = 12.46, and the other at about 0.", "cell": [[7.296, 0.0, 0.0], [-3.648, 10.531, 0.0], [0.0, 0.0, 24.911]], "atoms": ["Al 3.68 6.14 0.73", "Al 1.29 7.52 0.78", "Rh -1.22 7.05 0.84", "Rh 3.58 8.71 1.16", "Al -1.35 9.63 1.42", "Rh 4.82 0.06 1.56", "Al -0.06 0.84 1.61", "Rh 2.40 1.71 1.72", "Al 4.83 2.58 1.74", "Rh -0.03 3.34 2.02", "Al 2.38 4.18 2.14", "Rh 4.84 4.95 2.51", "Al -0.02 5.81 2.57", "Rh 2.42 6.66 2.86", "Al -2.43 7.50 3.01", "Rh 0.01 8.36 3.18", "Al 2.42 9.20 3.31", "Rh -2.46 10.07 3.55", "Al 3.61 0.40 3.68", "Rh 6.06 1.22 3.86", "Al 1.18 2.09 3.93", "Rh 3.62 2.90 4.13", "Al -1.22 3.73 4.31", "Rh 1.20 4.60 4.49", "Al 3.65 5.43 4.70", "Rh -1.21 6.28 4.91", "Al 1.21 7.12 5.08", "Rh 3.65 7.95 5.26", "Al -1.20 8.79 5.40", "Rh 1.21 9.63 5.56", "Al 3.64 10.48 5.73", "Rh 2.42 0.80 5.88", "Al 4.85 1.65 6.03", "Rh -0.01 2.50 6.20", "Al 2.43 3.34 6.35", "Rh 4.85 4.19 6.57", "Al -0.01 5.04 6.76", "Rh 2.44 5.86 6.97", "Al 4.85 6.72 7.16", "Rh 0.02 7.55 7.34", "Al 2.45 8.35 7.52", "Rh -2.42 9.21 7.62", "Al 0.02 10.05 7.77", "Rh 6.08 0.37 7.89", "Al 1.21 1.23 8.09", "Rh 3.64 2.08 8.21", "Al 6.07 2.95 8.42", "Rh 1.22 3.78 8.56", "Al 3.65 4.65 8.91", "Rh -1.20 5.50 8.99", "Al 1.25 6.29 9.36", "Rh 3.68 7.13 9.48", "Al -1.19 7.92 9.69", "Rh 1.24 8.80 9.74", "Al 3.69 9.62 9.86", "Rh -1.20 10.46 9.90", "Al 4.93 0.84 10.04", "Rh 0.01 1.68 10.23", "Al 2.39 2.61 10.40", "Rh 4.88 3.38 10.58", "Al 0.00 4.17 10.69", "Rh 2.46 5.00 11.21", "Rh 0.02 6.61 11.68", "Al 4.85 5.75 11.89", "Rh -2.38 8.43 11.94", "Al 0.05 9.33 11.96", "Rh 2.49 10.20 11.96", "Al 1.29 0.52 11.97", "Rh 3.67 1.37 11.99", "Al 2.45 7.56 12.00", "Al -0.03 4.39 13.19", "Al 2.36 3.02 13.23", "Rh 4.87 3.49 13.30", "Rh 0.07 1.82 13.62", "Al 5.00 0.91 13.88", "Rh -1.17 10.47 14.01", "Al 3.71 9.69 14.07", "Rh 1.25 8.82 14.18", "Al -1.18 7.95 14.19", "Rh 3.68 7.19 14.47", "Al 1.27 6.35 14.60", "Rh -1.19 5.58 14.96", "Al 3.67 4.72 15.03", "Rh 1.23 3.87 15.31", "Al 6.08 3.03 15.46", "Rh 3.64 2.17 15.64", "Al 1.23 1.33 15.77", "Rh 6.11 0.46 16.01", "Al 0.04 10.14 16.13", "Rh -2.41 9.31 16.31", "Al 2.47 8.44 16.39", "Rh 0.02 7.63 16.59", "Al 4.86 6.80 16.76", "Rh 2.45 5.93 16.95", "Al 0.00 5.10 17.16", "Rh 4.85 4.25 17.36", "Al 2.43 3.41 17.53", "Rh 0.00 2.58 17.71", "Al 4.85 1.75 17.85", "Rh 2.44 0.90 18.02", "Al 0.01 0.05 18.18", "Rh 1.23 9.73 18.33", "Al -1.20 8.88 18.48", "Rh 3.66 8.03 18.65", "Al 1.22 7.19 18.81", "Rh -1.20 6.34 19.02", "Al 3.66 5.49 19.22", "Rh 1.21 4.67 19.42", "Al -1.21 3.81 19.62", "Rh 3.63 2.98 19.79", "Al 1.20 2.18 19.98", "Rh 6.07 1.32 20.08", "Al 3.63 0.48 20.22", "Rh -2.44 10.16 20.35", "Al 2.44 9.30 20.55", "Rh 0.00 8.45 20.67", "Al -2.42 7.58 20.87", "Rh 2.43 6.75 21.01", "Al 0.00 5.88 21.36", "Rh 4.85 5.03 21.45", "Al 2.40 4.24 21.82", "Rh -0.03 3.40 21.94", "Al 4.83 2.61 22.15", "Rh 2.41 1.73 22.20", "Al -0.04 0.91 22.31", "Rh 4.84 0.07 22.36", "Al -1.28 9.69 22.50", "Rh 3.64 8.85 22.69", "Al 1.26 7.92 22.86", "Rh -1.24 7.15 23.04", "Al 3.64 6.36 23.14", "Rh 1.19 5.53 23.67", "Rh 3.63 3.92 24.14", "Al -1.20 4.78 24.34", "Rh 6.03 2.10 24.40", "Al 3.60 1.20 24.41", "Rh 1.15 0.33 24.41", "Al 2.36 10.01 24.42", "Rh -0.03 9.17 24.44", "Al 1.20 2.97 24.46"]}, "run_times": ["search for the boundary's low forms, on the learned potential NEP89 (in LAMMPS) and the learned potential PET-MAD, 2 runs: 520 to 599 s each on 16 vCPUs (AMD EPYC).", "r²SCAN relaxation of the bulk, in our DFT code (2 atoms): 17 s on 16 vCPUs (AMD EPYC).", "r²SCAN relaxation of one form of the boundary, with single points of it and of the perfect crystal, in our DFT code, 3 runs (136 to 140 atoms): 184 to 409 s each on 32 vCPUs (AMD EPYC).", "r²SCAN single points of the bicrystal and the perfect crystal, in our DFT code, 3 runs (136 to 140 atoms): 728 to 893 s each on 32 vCPUs (AMD EPYC, Intel Xeon).", "search for the weakest cut, on the learned potential PET-MAD (140 atoms): 83 s on 16 vCPUs (AMD EPYC).", "r²SCAN relaxation and single point of the cleaved cell, in our DFT code (140 atoms): 609 s on 32 vCPUs (AMD EPYC).", "PBEsol relaxation of the bulk, in our DFT code (2 atoms): 13 s on 16 vCPUs (AMD EPYC).", "PBEsol single points of the bicrystal and the perfect crystal, in our DFT code (140 atoms): 405 s on 32 vCPUs (AMD EPYC).", "PBEsol single point of the cleaved cell, in our DFT code (140 atoms): 247 s on 32 vCPUs (AMD EPYC).", "RPBE relaxation of the bulk, in our DFT code (2 atoms): 14 s on 16 vCPUs (AMD EPYC).", "RPBE single points of the bicrystal and the perfect crystal, in our DFT code (140 atoms): 528 s on 32 vCPUs (AMD EPYC).", "RPBE single point of the cleaved cell, in our DFT code (140 atoms): 379 s on 32 vCPUs (Intel Xeon)."]}